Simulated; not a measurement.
{"series": "Adsorption of compounds of Ta on β-Si₃N₄(0001) with 6.0 NH₂ and 6.0 NH per nm²", "what_changes": "the ligands", "about": "These values are gathered from the members' own records, and the series may have further members that aren't given here. A pair of members is compared in the methods that have both. The methods disagree on it if two put it in opposite orders, each by more than any stated margin, and it's otherwise too close to tell if one is within that margin. Signs are counted likewise. A percentage is null where the mean size is within the margin. Agreement between methods doesn't show that they're right.", "quantities": [{"quantity": "adsorption energy, in eV", "methods_and_checks": ["Plane-wave PAW DFT, with one adsorbate in a periodic slab's cell. A learned potential proposed the poses, r²SCAN+rVV10 relaxed the best, and the other functionals took its lowest structure, which they relaxed again on metals and left as it was elsewhere, so another form may be lower in them. Each value is for the lowest structure found in which the adsorbate stays whole, counted from the clean slab and the free adsorbate, and is negative for binding. A member that reacted in every start, or in effect in its lowest structure, is missing. Reactions weren't searched for and no barrier was calculated, so a member with no remark on a lower product may be only metastable too. Members can also differ in their cell, as each one's coverage shows, and unlike surfaces in their slab's thickness and in how fully they're ended."], "members": [{"member": "TaF5", "note": "0.7 per nm²; Ta bonded to the surface's N at 2.23 Å, hydrogen-bonded; counted from the monomer, though its vapour can be largely dimers; its class is unchecked against measurements", "r²SCAN+rVV10": -1.9, "rev-vdW-DF2": -1.66, "RPBE-D3": -1.69, "HSE06-D3": -1.96, "ωB97M-V": -1.91}, {"member": "TaCl5", "note": "0.7 per nm²; Ta bonded to the surface's N at 2.01 Å, hydrogen-bonded, with 1 N–H bond of the slab opened; its class is unchecked against measurements", "r²SCAN+rVV10": -1.68, "rev-vdW-DF2": -1.46, "RPBE-D3": -1.53, "HSE06-D3": -1.94, "ωB97M-V": -1.7}, {"member": "Ta(NMe2)5", "note": "0.7 per nm²; no bond to the surface; its class is unchecked against measurements", "r²SCAN+rVV10": -0.73, "rev-vdW-DF2": -0.59, "RPBE-D3": -0.75, "HSE06-D3": -0.8, "ωB97M-V": -0.8}, {"member": "Ta(NtBu)(NEt2)3", "note": "0.7 per nm²; no bond to the surface; its class is unchecked against measurements", "r²SCAN+rVV10": -0.98, "rev-vdW-DF2": -0.81, "RPBE-D3": -1.01, "HSE06-D3": -1.05, "ωB97M-V": -1.09}], "agreement": {"margin": 0.05, "all methods": {"on_each_member's_sign": {"agree": 4, "disagree": 0}, "on_each_pair's_order": {"agree": 5, "disagree": 0, "too_close_to_tell": 1}}, "rev-vdW-DF2 against r²SCAN+rVV10": {"on_each_member's_sign": {"agree": 4, "disagree": 0}, "on_each_pair's_order": {"agree": 6, "disagree": 0}, "mean_difference": 0.192, "mean_absolute_difference_as_percent_of_the_mean_size": 14.6, "mean_absolute_difference_in_changes_between_members_as_percent_of_their_mean_size": 8.3}, "RPBE-D3 against r²SCAN+rVV10": {"on_each_member's_sign": {"agree": 4, "disagree": 0}, "on_each_pair's_order": {"agree": 6, "disagree": 0}, "mean_difference": 0.0775, "mean_absolute_difference_as_percent_of_the_mean_size": 7.8, "mean_absolute_difference_in_changes_between_members_as_percent_of_their_mean_size": 21.1}, "HSE06-D3 against r²SCAN+rVV10": {"on_each_member's_sign": {"agree": 4, "disagree": 0}, "on_each_pair's_order": {"agree": 5, "disagree": 0, "too_close_to_tell": 1}, "mean_difference": -0.115, "mean_absolute_difference_as_percent_of_the_mean_size": 8.7, "mean_absolute_difference_in_changes_between_members_as_percent_of_their_mean_size": 14.3}, "ωB97M-V against r²SCAN+rVV10": {"on_each_member's_sign": {"agree": 4, "disagree": 0}, "on_each_pair's_order": {"agree": 6, "disagree": 0}, "mean_difference": -0.0525, "mean_absolute_difference_as_percent_of_the_mean_size": 4.0, "mean_absolute_difference_in_changes_between_members_as_percent_of_their_mean_size": 8.3}}}]}